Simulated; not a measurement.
{"subject": "a clean grain boundary", "material": "IrAl (CsCl type)", "boundary": "Σ9 (221)[1-10] symmetric tilt boundary", "method": "Plane-wave PAW DFT in our DFT code, at 0 K, without vibrations or spin–orbit coupling. The cell is a periodic bicrystal of 52 atoms, with two equivalent boundaries about 13 Å apart. r²SCAN relaxed its atoms (to 0.01 eV/Å, from a shaken start in place of the program's test for saddles) and its third vector, with the other two held at r²SCAN's bulk lattice. The boundary's energy is the bicrystal's excess over the perfect crystal, on the same k-points in the plane. The work of separation is the energy to part one boundary into two faces in the same repeat, so it has no plastic work and no larger reconstruction. The faces are as the cut leaves them, and may keep part of the boundary. r²SCAN relaxed the faces on a coarser mesh, and their energy is on the bicrystal's. The values in PBEsol and RPBE are single points on r²SCAN's structures, scaled evenly to each method's own bulk volume. The bicrystal's mesh has 120 k-points, a Gaussian smearing of 0.15 eV is extrapolated to none, and the smooth cutoff's middle is 570 eV in r²SCAN, 450 eV in PBEsol and 450 eV in RPBE. The search for lower electronic states was on for these energies.", "search": "Potentials only proposed the structures. 735 trials, many with annealing, varied the grains' slide and the boundary's number of atoms, in repeats of up to 2 coincidence cells, at the crystal's own composition. Most ran on the learned potential NEP89, and the learned potential PET-MAD ranked the best. The first two searches, which were independent, ended on the same energy. r²SCAN relaxed 5 candidates, and this is the lowest that ended soundly, or the simplest within 0.003 J/m² plus 0.7% of it. The cut is the weakest that the potential found among 29 flat and wavy ones.", "lab_check": "Our energies of conducting compounds' boundaries have no lab check, as we found no usable measurement.", "our_tests": "These are of samples from all our crystals. Of 62 boundaries searched again, about three times as long and from other seeds, 4 fell by 3 to 5% in energy and no other by over 1%. In 30, grains 1.7 times as thick changed the energy by 1.3% on average (at most 6.5%), and the excess volume by 0.03 Å (10% of its mean). Relaxing 13 again, with no symmetry and the program's own tolerances and test for saddles, left 12 within 0.5%, while one grain of the other transformed. On six, VASP's r²SCAN was within 3% of our DFT code's in the work of separation, and in the energy within 4%, or 0.003 J/m² for a twin of 0.02.", "doubts": ["Its work of separation is an upper bound, as a larger repeat or a further search may find a weaker cut."], "geometry": {"relation": "The upper grain is the lower one turned by 180° about the boundary's normal.", "disorientation_deg": 38.9, "lower_grain's_directions": {"x": "[1-10]", "y": "[11-4]"}, "r²SCAN_lattice_constants_A": [2.994, 2.994, 2.994], "in_series": ["symmetric tilt about [1-10], at 141.1° (the tilt angle, which is 0° on (001))", "the misorientation of the (114) twin, on other planes through [1-10], at 90.0° (the plane's inclination to (114))"]}, "boundary_energy_J_m2": {"r²SCAN": 1.527, "PBEsol": 1.464, "RPBE": 1.288}, "work_of_separation_J_m2": {"r²SCAN": 3.36, "PBEsol": 3.56, "RPBE": 2.76}, "agreement": "The methods agree on the sign of the boundary's energy, and span 16% of r²SCAN's value. The methods agree on the sign of the work of separation, and span 24% of r²SCAN's value.", "r²SCAN_form": {"about": "A bond joins unlike atoms within 3.24 Å, so any between like atoms go uncounted. An atom is disturbed if its nearest shells, of twelve or more atoms, lie, as a root mean square, over a tenth of the shortest bond from their places in either grain. A hole's radius is the distance from its middle to the nearest nucleus. Counts are for one boundary.", "excess_volume_A3_per_A2": 0.48, "repeat_in_coincidence_cells": 1, "repeat's_area_A2": 26.9, "the_boundary's_plane_is": "a mirror", "disturbed_atoms_per_nm2": 40.9, "net_bonds_missing_per_nm2": 22.3, "bonds_cut_in_separation_per_nm2": 22.3, "shortest_distances_A": {"bicrystal": {"Al–Al": 2.81, "Al–Ir": 2.4, "Ir–Ir": 2.69}, "bulk": {"Al–Al": 2.99, "Al–Ir": 2.59, "Ir–Ir": 2.99}}, "roomiest_hole's_radius_A": {"bicrystal": 1.95, "bulk": 1.67}}, "r²SCAN_sites": {"about": "The 8 most disturbed of the boundary's unlike sites, and then the bulk's.", "columns": ["element", "height_over_the_boundary_A", "in_each_repeat", "bonds", "shortest_bond_A", "mean_bond_A", "voronoi_volume_A3", "bader_charge_e"], "rows": [["Al", 0.0, 1, 6, 2.4, 2.51, 13.5, 2.23], ["Al", 0.0, 1, 6, 2.69, 2.71, 17.3, 2.05], ["Ir", 0.0, 1, 8, 2.6, 2.71, 15.5, -2.28], ["Ir", 1.35, 2, 7, 2.47, 2.58, 13.8, -2.57], ["Al", 1.7, 2, 7, 2.57, 2.65, 14.5, 2.21], ["Al", 2.68, 2, 8, 2.47, 2.6, 14.1, 2.27], ["Ir", 2.28, 2, 7, 2.4, 2.57, 14.2, -2.29], ["Ir", 3.29, 2, 7, 2.53, 2.59, 14.1, -2.02], ["Ir", "bulk", null, 8, 2.59, 2.59, 13.4, -2.33], ["Al", "bulk", null, 8, 2.59, 2.59, 13.4, 2.33]]}, "r²SCAN_other_forms": [{"repeat_in_coincidence_cells": 2, "boundary_energy_J_m2": 1.647, "excess_volume_A3_per_A2": 0.56}, {"repeat_in_coincidence_cells": 1, "boundary_energy_J_m2": 1.682, "excess_volume_A3_per_A2": 0.48}], "r²SCAN_structure": {"about": "The relaxed bicrystal, in Cartesian Å. One boundary lies at z = 13.45, and the other at about 0.", "cell": [[4.234, 0.0, 0.0], [2.117, 6.35, 0.0], [0.0, 0.0, 26.905]], "atoms": ["Al 1.06 0.73 0.00", "Al 5.29 3.91 0.00", "Ir 3.18 2.39 0.00", "Ir 5.29 6.04 1.35", "Al 3.18 4.62 1.70", "Ir 1.06 3.13 2.28", "Al 3.18 1.77 2.68", "Ir 1.06 0.36 3.29", "Al 5.29 5.29 3.73", "Ir 3.18 3.86 4.23", "Al 1.06 2.45 4.75", "Ir 3.18 1.06 5.26", "Al 3.18 6.00 5.71", "Ir 5.29 4.58 6.21", "Al 3.18 3.18 6.73", "Ir 1.06 1.77 7.24", "Al 3.18 0.35 7.74", "Ir 3.18 5.29 8.19", "Al 5.29 3.90 8.71", "Ir 3.18 2.49 9.22", "Al 1.06 1.06 9.72", "Ir 5.29 5.99 10.16", "Al 3.18 4.58 10.78", "Ir 5.29 3.22 11.18", "Al 3.18 1.73 11.75", "Ir 1.06 0.31 12.11", "Al 5.29 5.62 13.45", "Al 1.06 2.44 13.45", "Ir 3.18 3.96 13.45", "Ir 1.06 0.31 14.80", "Al 3.18 1.73 15.15", "Ir 5.29 3.22 15.73", "Al 3.18 4.58 16.13", "Ir 5.29 5.99 16.74", "Al 1.06 1.06 17.18", "Ir 3.18 2.49 17.68", "Al 5.29 3.90 18.20", "Ir 3.18 5.29 18.71", "Al 3.18 0.35 19.16", "Ir 1.06 1.77 19.66", "Al 3.18 3.18 20.18", "Ir 5.29 4.58 20.69", "Al 3.18 6.00 21.19", "Ir 3.18 1.06 21.64", "Al 1.06 2.45 22.16", "Ir 3.18 3.86 22.67", "Al 5.29 5.29 23.17", "Ir 1.06 0.36 23.62", "Al 3.18 1.77 24.23", "Ir 1.06 3.13 24.63", "Al 3.18 4.62 25.20", "Ir 5.29 6.04 25.56"]}, "notes_on_the_results": {"doubts": ["In r²SCAN the cleaved cell is spin-polarised."]}, "run_times": ["search for the boundary's low forms, on the learned potential NEP89 (in LAMMPS) and the learned potential PET-MAD, 2 runs: 294 to 369 s each on 16 vCPUs (AMD EPYC).", "r²SCAN relaxation of the bulk, in our DFT code (2 atoms): 16 s on 16 vCPUs (AMD EPYC).", "r²SCAN relaxation of one form of the boundary, with single points of it and of the perfect crystal, in our DFT code, 5 runs (48 to 100 atoms): 86 to 303 s each on 16 vCPUs (AMD EPYC).", "r²SCAN single points of the bicrystal and the perfect crystal, in our DFT code, 2 runs (48 to 52 atoms): 239 to 380 s each on 16 vCPUs (AMD EPYC).", "search for the weakest cut, on the learned potential PET-MAD (52 atoms): 40 s on 16 vCPUs (AMD EPYC).", "r²SCAN relaxation and single point of the cleaved cell, in our DFT code (52 atoms): 685 s on 16 vCPUs (AMD EPYC).", "PBEsol relaxation of the bulk, in our DFT code (2 atoms): 14 s on 16 vCPUs (AMD EPYC).", "PBEsol single points of the bicrystal and the perfect crystal, in our DFT code (52 atoms): 134 s on 16 vCPUs (AMD EPYC).", "PBEsol single point of the cleaved cell, in our DFT code (52 atoms): 97 s on 16 vCPUs (AMD EPYC).", "RPBE relaxation of the bulk, in our DFT code (2 atoms): 12 s on 16 vCPUs (AMD EPYC).", "RPBE single points of the bicrystal and the perfect crystal, in our DFT code (52 atoms): 94 s on 16 vCPUs (AMD EPYC).", "RPBE single point of the cleaved cell, in our DFT code (52 atoms): 100 s on 16 vCPUs (AMD EPYC).", "r²SCAN single points of the bicrystal and the perfect crystal, in our DFT code (100 atoms): 508 s on 32 vCPUs (AMD EPYC)."]}